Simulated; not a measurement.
{"material": "I-42m Cu₂WS₄(001) on I4₁/amd ThCl₄(001)", "family": "junctions of semiconductors and insulators", "design": {"substrate": "ThCl4", "film": "Cu2WS4", "fit": 1}, "method": "One abrupt interface between two stoichiometric slabs in vacuum, at 0 K, with the film strained to the substrate. Indices are on the axes of each space group's standard setting. Each crystal was relaxed beforehand in r²SCAN+rVV10 in VASP. The learned potential PET-MAD ranked its faces and endings, and with D3 chose the arrangement, and but for magnetic metals and some other magnets set the film's thinning and inner displacements and each slab's far face, which DFT holds as they are. r²SCAN+rVV10 in our DFT code (PAW, 480 eV, dipole correction) relaxed up to 6 Å on each side of the interface, and the same atoms of each slab alone, for up to three pairs of endings. The values are those of the pair with the highest work of separation less the cost of its two cuts, which is the potential's less what the bare slabs gain in DFT. Band edges are those of the unstrained bulk crystals in HSE06, plus any spin–orbit shift from r²SCAN in VASP, lined up by the atoms' potentials in each slab's middle, and followed to the interface along any field there.", "check_against_measurements": {"summary": "The valence offsets were compared with published measurements on 103 pairs, whatever face was measured, and the conduction offsets on 40, many of them derived from measured gaps. They were 0.91 and 0.93 eV off (root mean square). Half of the valence offsets were within 0.38 eV, but 19 missed by over 1 eV, and the worst by 3.9 eV. Sorted afterwards, those with a face that is said to be made neutral by a partly filled plane, or with a warning of a field, did no better than predicting no change, and those with a gap of over 6 eV were about 1.2 eV off. The work and the dipole are unchecked. About a fifth of the library was added after this comparison: most of its magnets, ordered alloys and semimetals, every crystal of over 24 atoms, and those with Pr, Nd or a noble gas.", "properties": {"valence offset": {"bar": "missed, with a mean error in a change of 0.92 eV, against a bar of 0.35 and 1.76 for predicting no change", "least_change_taken_as_resolved": "0.95 eV"}, "conduction offset": {"bar": "missed, with a mean error in a change of 0.70 eV, against a bar of 0.35 and 1.42 for predicting no change", "least_change_taken_as_resolved": "0.95 eV"}}}, "known_limit": "Our DFT code often warns that a k-mesh, which is shifted off Γ, lacks the crystal's symmetry. For 107 bulk crystals with that warning, the HSE06 gaps were within 0.1 eV of VASP's. Its effect on the slabs is untested.", "warnings": ["Nothing tests how far the two crystals would react in time, or whether this interface could be grown. Other faces, endings or oxygen contents can give very different values."], "substrate": {"formula": "ThCl4", "space_group": "I4_1/amd", "lattice_lengths_A": [8.504, 8.504, 7.486], "face": "(001)", "cells_in_the_ending": 1, "outer_planes_before_relaxing": "Cl₂, Th at 0.6 Å, Cl₂ at 1.1 Å, Cl₂ at 1.9 Å", "on_the_relaxed_bare_face": "each element's outermost atom lies at a depth of 0.0 Å for Cl and 0.9 Å for Th", "hse06_gap_eV": 5.08, "r2scan_rvv10_gap_without_spin_orbit_coupling_eV": 4.2, "spin_orbit_coupling_included": true, "bare_ionisation_energy_eV": 8.44, "bare_electron_affinity_eV": 3.36}, "film": {"formula": "Cu2WS4", "space_group": "I-42m", "lattice_lengths_A": [5.397, 5.397, 10.104], "face": "(001)", "cells_in_the_ending": 1, "outer_planes_before_relaxing": "S₂, Cu₂W at 1.3 Å, S₂ at 2.6 Å", "on_the_relaxed_bare_face": "each element's outermost atom lies at a depth of 0.0 Å for S, 1.3 Å for W and 1.3 Å for Cu", "note": "The lattice lengths are the unstrained crystal's, and the bare levels the strained film's.", "hse06_gap_eV": 2.3, "r2scan_rvv10_gap_without_spin_orbit_coupling_eV": 1.61, "spin_orbit_coupling_included": true, "bare_ionisation_energy_eV": 6.33, "bare_electron_affinity_eV": 4.03}, "fit": "5 cells of Cu₂WS₄(001) on 2 of ThCl₄(001), with [120] along [1-10], in 144.6 Å² and 240 atoms; the film is strained by −0.4% and −0.4% in the plane and +0.6% along its normal", "values": {"valence_offset_eV": 1.55, "conduction_offset_eV": -1.22, "work_of_separation_J_per_m2": 0.28, "shortest_distance_across_A": 3.12, "interface_dipole_eV": -0.56, "alignment": "straddling (type I), with the lower conduction edge in Cu₂WS₄ and the higher valence edge in Cu₂WS₄"}, "standard_errors": {}, "definitions": {"valence_offset_eV": "The film's valence edge less the substrate's.", "conduction_offset_eV": "The film's conduction edge less the substrate's.", "work_of_separation_J_per_m2": "The energy to part the interface into two relaxed slabs, with the film still strained.", "shortest_distance_across_A": "The shortest distance between an atom of the substrate and one of the film.", "interface_dipole_eV": "How far joining raises the film's levels against the substrate's, from where a common vacuum level puts them."}, "search": ["the learned potential PET-MAD, with D3's dispersion, relaxed 32 placings, and has a work of separation of 0.30 J/m² for this one", "ThCl₄ ends, before relaxing and in one cell of its face, in Cl₂, Th at 0.6 Å, Cl₂ at 1.1 Å, Cl₂ at 1.9 Å", "Cu₂WS₄ ends, before relaxing and in one cell of its face, in S₂, Cu₂W at 1.3 Å, S₂ at 2.6 Å"], "other_endings": [], "bonding": "shortest distance across 3.12 Å (S–Th, the film's atom first); contacts within 1.17 times their covalent radii and 0.7 Å of both atoms' shortest: S–Th 1.4 per nm² at 3.12 Å", "structure": {"cell_A": [[8.504, 8.504, 0.0], [-8.504, 8.504, 0.0], [0.0, 0.0, 51.2]], "symbols": "Cl Cl Th Cl Cl Cl Cl Th Cl Cl Cl Cl Th Cl Cl Cl Cl Th Cl Cl Cl Cl Th Cl Cl Cl Cl Th Cl Cl Cl Cl Th Cl Cl Cl Cl Th Cl Cl Cl Cl Th Cl Cl Cl Cl Th Cl Cl Cl Cl Th Cl Cl Cl Cl Th Cl Cl Cl Cl Th Cl Cl Cl Cl Th Cl Cl Cl Cl Th Cl Cl Cl Cl Th Cl Cl Cl Cl Th Cl Cl Cl Cl Th Cl Cl Cl Cl Th Cl Cl Cl Cl Th Cl Cl S S Cu Cu W S S S S Cu Cu W S S S S Cu Cu W S S S S Cu Cu W S S S S Cu Cu W S S S S Cu Cu W S S S S Cu Cu W S S S S Cu Cu W S S S S Cu Cu W S S S S Cu Cu W S S S S Cu Cu W S S S S Cu Cu W S S S S Cu Cu W S S S S Cu Cu W S S S S Cu Cu W S S S S Cu Cu W S S S S Cu Cu W S S S S Cu Cu W S S S S Cu Cu W S S S S Cu Cu W S S", "substrate_atoms": 100, "positions_from_the_learned_potential_A": [[0.0, 15.37, 6.62], [-0.0, 1.63, 6.62], [-0.0, 12.75, 7.58], [-2.49, 12.75, 6.96], [2.48, 4.26, 6.97], [-5.83, 8.51, 8.35], [-2.66, 8.49, 8.35], [-8.5, 8.5, 8.97], [-0.0, 5.9, 9.8], [0.0, 2.59, 9.8], [-4.25, 11.18, 10.2], [4.24, 5.82, 10.21], [-4.25, 8.5, 10.79], [-6.9, 8.5, 11.41], [-1.6, 8.51, 11.41], [-1.59, 12.76, 12.11], [1.59, 4.25, 12.11], [4.25, 4.25, 12.69], [-4.25, 10.09, 13.26], [4.25, 6.92, 13.26], [0.0, 6.92, 13.99], [0.0, 1.59, 13.99], [0.0, 4.25, 14.56], [-2.66, 12.76, 15.13], [2.66, 4.25, 15.13], [-5.84, 8.5, 15.86], [-2.66, 8.5, 15.86], [0.0, 0.0, 16.43], [0.0, 5.84, 17.0], [0.0, 2.66, 17.0], [-4.25, 11.17, 17.73], [4.25, 5.84, 17.73], [-4.25, 8.5, 18.3], [-6.92, 8.5, 18.87], [-1.59, 8.5, 18.87], [-1.6, 12.72, 19.56], [1.6, 4.27, 19.58], [4.25, 4.26, 20.2], [-4.14, 10.08, 20.77], [4.12, 6.94, 20.77], [0.02, 6.88, 21.24], [-0.03, 1.64, 21.24], [-0.0, 4.26, 22.01], [-2.67, 13.05, 22.6], [2.67, 4.03, 22.63], [-6.0, 8.92, 23.84], [-2.51, 8.11, 23.85], [8.48, 8.5, 23.51], [0.48, 14.35, 24.27], [-0.42, 2.63, 24.33], [0.0, 6.86, 6.62], [-0.0, 10.13, 6.62], [-0.0, 4.25, 7.58], [-2.49, 4.25, 6.96], [2.48, 12.77, 6.97], [2.67, 8.51, 8.35], [5.84, 8.49, 8.35], [0.0, 8.5, 8.97], [-0.0, 14.41, 9.8], [0.0, 11.1, 9.8], [4.26, 11.18, 10.2], [-4.26, 5.82, 10.21], [4.25, 8.5, 10.79], [1.61, 8.5, 11.41], [6.9, 8.51, 11.41], [-1.59, 4.25, 12.11], [1.59, 12.76, 12.11], [4.25, 12.76, 12.69], [4.25, 10.09, 13.26], [-4.25, 6.92, 13.26], [-0.0, 15.42, 13.99], [-0.0, 10.09, 13.99], [0.0, 12.76, 14.56], [-2.66, 4.25, 15.13], [2.66, 12.76, 15.13], [2.66, 8.5, 15.86], [5.84, 8.5, 15.86], [0.0, 8.5, 16.43], [-0.0, 14.34, 17.0], [-0.0, 11.17, 17.0], [4.25, 11.17, 17.73], [-4.25, 5.84, 17.73], [4.25, 8.5, 18.3], [1.59, 8.5, 18.87], [6.92, 8.5, 18.87], [-1.6, 4.24, 19.58], [1.61, 12.8, 19.56], [-4.25, 4.25, 20.2], [4.38, 10.08, 20.77], [-4.37, 6.93, 20.77], [-0.02, 15.38, 21.22], [0.02, 10.13, 21.23], [0.0, 12.76, 21.97], [-2.68, 4.5, 22.63], [2.68, 12.49, 22.61], [2.53, 8.93, 23.88], [5.96, 8.1, 23.87], [0.01, 8.52, 23.51], [0.41, 5.88, 24.33], [-0.49, 11.17, 24.26], [2.62, 9.34, 44.58], [5.87, 7.72, 44.57], [6.8, 9.39, 43.27], [5.1, 5.98, 43.27], [4.24, 8.53, 43.28], [5.05, 10.15, 41.98], [3.43, 6.9, 41.98], [6.02, 7.64, 39.44], [2.47, 9.42, 39.43], [5.1, 5.98, 38.14], [6.8, 9.38, 38.14], [-0.85, 15.33, 38.14], [3.36, 6.76, 36.85], [5.14, 10.31, 36.85], [2.62, 9.34, 34.35], [5.87, 7.72, 34.35], [6.8, 9.38, 33.06], [5.1, 5.98, 33.06], [4.25, 8.53, 33.06], [5.06, 10.16, 31.77], [3.44, 6.9, 31.76], [6.02, 7.66, 29.22], [2.46, 9.39, 29.23], [5.08, 5.97, 27.98], [6.77, 9.38, 27.9], [-0.88, 15.32, 27.93], [3.38, 6.71, 26.63], [5.11, 10.34, 26.63], [0.92, 14.45, 44.58], [4.17, 12.82, 44.57], [-3.41, 5.99, 43.27], [3.4, 11.08, 43.27], [2.54, 13.63, 43.28], [-5.15, 6.75, 41.98], [1.73, 12.01, 41.98], [-4.18, 4.24, 39.44], [0.77, 14.52, 39.43], [3.4, 11.08, 38.14], [-3.41, 5.98, 38.14], [-2.56, 3.43, 38.14], [1.66, 11.86, 36.85], [-5.07, 6.9, 36.85], [0.92, 14.44, 34.35], [4.17, 12.82, 34.35], [-3.41, 5.98, 33.06], [3.4, 11.08, 33.06], [2.55, 13.63, 33.06], [-5.15, 6.76, 31.77], [1.74, 12.01, 31.76], [-4.18, 4.24, 29.27], [0.75, 14.53, 29.22], [3.41, 11.07, 27.98], [-3.42, 5.98, 27.97], [-2.57, 3.43, 27.95], [1.69, 11.87, 26.69], [-5.06, 6.89, 26.63], [-2.49, 7.64, 44.58], [0.77, 6.02, 44.57], [1.69, 7.69, 43.27], [-0.0, 4.28, 43.27], [-0.86, 6.83, 43.28], [-0.05, 8.45, 41.98], [-1.67, 5.2, 41.98], [0.92, 5.94, 39.44], [-2.63, 7.72, 39.43], [-0.0, 4.28, 38.14], [1.7, 7.68, 38.14], [2.55, 5.13, 38.14], [-1.75, 5.06, 36.85], [0.03, 8.6, 36.85], [-2.48, 7.64, 34.35], [0.77, 6.02, 34.35], [1.7, 7.68, 33.06], [-0.01, 4.28, 33.06], [-0.85, 6.83, 33.06], [-0.04, 8.46, 31.77], [-1.67, 5.2, 31.76], [0.91, 5.95, 29.21], [-2.63, 7.73, 29.22], [-0.01, 4.27, 27.93], [1.73, 7.67, 27.9], [2.55, 5.11, 27.95], [-1.77, 5.06, 26.67], [0.02, 8.56, 26.63], [-4.19, 12.74, 44.58], [-0.93, 11.12, 44.57], [-0.01, 12.79, 43.27], [-1.7, 9.38, 43.27], [-2.56, 11.93, 43.28], [-1.75, 13.55, 41.98], [-3.37, 10.31, 41.98], [-0.78, 11.04, 39.44], [4.17, 4.32, 39.43], [-1.71, 9.38, 38.14], [-0.01, 12.78, 38.14], [0.85, 10.23, 38.14], [-3.45, 10.16, 36.85], [-1.67, 13.71, 36.85], [-4.18, 12.74, 34.35], [-0.93, 11.12, 34.35], [-0.0, 12.78, 33.06], [-1.71, 9.38, 33.06], [-2.56, 11.93, 33.06], [-1.75, 13.56, 31.77], [-3.37, 10.31, 31.76], [-0.77, 11.02, 29.22], [4.17, 4.3, 29.27], [-1.71, 9.39, 27.91], [-0.0, 12.78, 27.95], [0.86, 10.23, 27.92], [-3.46, 10.16, 26.62], [-1.71, 13.68, 26.69], [-0.78, 2.54, 44.58], [-6.03, 9.42, 44.57], [-5.11, 11.09, 43.27], [-6.8, 7.68, 43.27], [0.84, 1.73, 43.28], [1.65, 3.35, 41.98], [0.03, 0.1, 41.98], [-5.88, 9.34, 39.44], [-0.93, 2.61, 39.43], [-6.81, 7.68, 38.14], [-5.11, 11.08, 38.14], [-4.26, 8.53, 38.14], [-0.04, 16.96, 36.85], [1.74, 3.5, 36.85], [-0.78, 2.53, 34.35], [-6.03, 9.42, 34.35], [-5.11, 11.08, 33.06], [-6.81, 7.68, 33.06], [0.85, 1.73, 33.06], [1.66, 3.36, 31.77], [0.03, 0.1, 31.76], [-5.9, 9.32, 29.22], [-0.92, 2.59, 29.21], [-6.81, 7.65, 27.91], [-5.09, 11.07, 27.96], [-4.26, 8.52, 27.92], [8.47, 8.48, 26.63], [1.76, 3.48, 26.66]], "relaxed_positions_A": [[0.0, 15.37, 6.62], [-0.0, 1.63, 6.62], [-0.0, 12.75, 7.58], [-2.49, 12.75, 6.96], [2.48, 4.26, 6.97], [-5.83, 8.51, 8.35], [-2.66, 8.49, 8.35], [-8.5, 8.5, 8.97], [-0.0, 5.9, 9.8], [0.0, 2.59, 9.8], [-4.25, 11.18, 10.2], [4.24, 5.82, 10.21], [-4.25, 8.5, 10.79], [-6.9, 8.5, 11.41], [-1.6, 8.51, 11.41], [-1.59, 12.76, 12.11], [1.59, 4.25, 12.11], [4.25, 4.25, 12.69], [-4.25, 10.09, 13.26], [4.25, 6.92, 13.26], [0.0, 6.92, 13.99], [0.0, 1.59, 13.99], [0.0, 4.25, 14.56], [-2.66, 12.76, 15.13], [2.66, 4.25, 15.13], [-5.84, 8.5, 15.86], [-2.66, 8.5, 15.86], [0.0, 0.0, 16.43], [0.0, 5.84, 17.0], [0.0, 2.66, 17.0], [-4.25, 11.17, 17.73], [4.25, 5.84, 17.73], [-4.25, 8.5, 18.3], [-6.92, 8.5, 18.87], [-1.59, 8.5, 18.87], [-1.61, 12.71, 19.56], [1.6, 4.27, 19.59], [4.25, 4.26, 20.2], [-4.14, 10.09, 20.77], [4.12, 6.93, 20.77], [0.01, 6.87, 21.24], [-0.01, 1.64, 21.24], [-0.0, 4.26, 22.02], [-2.67, 13.05, 22.6], [2.67, 4.02, 22.63], [-6.01, 8.94, 23.89], [-2.5, 8.08, 23.9], [8.48, 8.49, 23.5], [0.48, 14.36, 24.27], [-0.43, 2.63, 24.32], [0.0, 6.86, 6.62], [-0.0, 10.13, 6.62], [-0.0, 4.25, 7.58], [-2.49, 4.25, 6.96], [2.48, 12.77, 6.97], [2.67, 8.51, 8.35], [5.84, 8.49, 8.35], [0.0, 8.5, 8.97], [-0.0, 14.41, 9.8], [0.0, 11.1, 9.8], [4.26, 11.18, 10.2], [-4.26, 5.82, 10.21], [4.25, 8.5, 10.79], [1.61, 8.5, 11.41], [6.9, 8.51, 11.41], [-1.59, 4.25, 12.11], [1.59, 12.76, 12.11], [4.25, 12.76, 12.69], [4.25, 10.09, 13.26], [-4.25, 6.92, 13.26], [0.0, 15.42, 13.99], [0.0, 10.09, 13.99], [0.0, 12.76, 14.56], [-2.66, 4.25, 15.13], [2.66, 12.76, 15.13], [2.66, 8.5, 15.86], [5.84, 8.5, 15.86], [0.0, 8.5, 16.43], [0.0, 14.34, 17.0], [0.0, 11.17, 17.0], [4.25, 11.17, 17.73], [-4.25, 5.84, 17.73], [4.25, 8.5, 18.3], [1.59, 8.5, 18.87], [6.92, 8.5, 18.87], [-1.6, 4.24, 19.58], [1.61, 12.81, 19.56], [-4.25, 4.25, 20.2], [4.38, 10.08, 20.77], [-4.37, 6.93, 20.77], [-0.04, 15.38, 21.22], [0.04, 10.14, 21.22], [0.0, 12.76, 21.97], [-2.67, 4.5, 22.63], [2.67, 12.48, 22.6], [2.52, 8.95, 23.93], [5.97, 8.08, 23.92], [0.01, 8.52, 23.5], [0.42, 5.89, 24.32], [-0.49, 11.16, 24.26], [2.61, 9.34, 44.53], [5.87, 7.71, 44.53], [6.79, 9.38, 43.23], [5.1, 5.97, 43.23], [4.24, 8.52, 43.24], [5.05, 10.14, 41.93], [3.43, 6.9, 41.94], [6.02, 7.63, 39.39], [2.47, 9.41, 39.39], [5.1, 5.97, 38.1], [6.8, 9.37, 38.1], [-0.86, 15.32, 38.1], [3.36, 6.75, 36.81], [5.13, 10.3, 36.8], [2.62, 9.33, 34.31], [5.87, 7.71, 34.31], [6.8, 9.37, 33.01], [5.09, 5.97, 33.02], [4.25, 8.52, 33.02], [5.06, 10.15, 31.72], [3.43, 6.9, 31.72], [6.03, 7.66, 29.22], [2.46, 9.38, 29.23], [5.09, 5.98, 27.98], [6.78, 9.38, 27.9], [-0.87, 15.32, 27.93], [3.38, 6.72, 26.63], [5.12, 10.32, 26.63], [0.91, 14.44, 44.53], [4.17, 12.81, 44.53], [-3.41, 5.98, 43.23], [3.4, 11.07, 43.23], [2.54, 13.62, 43.24], [-5.15, 6.74, 41.93], [1.73, 12.0, 41.94], [-4.18, 4.23, 39.39], [0.77, 14.51, 39.39], [3.4, 11.07, 38.1], [-3.41, 5.97, 38.1], [-2.56, 3.42, 38.1], [1.65, 11.85, 36.81], [-5.07, 6.9, 36.8], [0.92, 14.43, 34.31], [4.17, 12.81, 34.31], [-3.41, 5.97, 33.01], [3.39, 11.07, 33.02], [2.54, 13.62, 33.02], [-5.15, 6.75, 31.72], [1.73, 12.0, 31.72], [-4.18, 4.23, 29.27], [0.76, 14.53, 29.22], [3.4, 11.06, 27.98], [-3.42, 5.97, 27.97], [-2.56, 3.43, 27.94], [1.69, 11.86, 26.69], [-5.05, 6.89, 26.63], [-2.49, 7.63, 44.53], [0.77, 6.01, 44.53], [1.69, 7.68, 43.23], [-0.0, 4.27, 43.23], [-0.86, 6.82, 43.24], [-0.05, 8.44, 41.93], [-1.67, 5.2, 41.94], [0.92, 5.93, 39.39], [-2.63, 7.71, 39.39], [-0.01, 4.27, 38.1], [1.69, 7.67, 38.1], [2.54, 5.12, 38.1], [-1.75, 5.05, 36.81], [0.03, 8.6, 36.8], [-2.48, 7.63, 34.31], [0.77, 6.01, 34.31], [1.69, 7.67, 33.01], [-0.01, 4.27, 33.02], [-0.86, 6.82, 33.02], [-0.05, 8.45, 31.72], [-1.67, 5.2, 31.72], [0.91, 5.95, 29.21], [-2.63, 7.73, 29.22], [-0.01, 4.27, 27.92], [1.71, 7.67, 27.9], [2.55, 5.12, 27.94], [-1.77, 5.06, 26.66], [0.02, 8.57, 26.63], [-4.19, 12.74, 44.53], [-0.93, 11.11, 44.53], [-0.01, 12.78, 43.23], [-1.7, 9.37, 43.23], [-2.56, 11.92, 43.24], [-1.75, 13.54, 41.93], [-3.37, 10.3, 41.94], [-0.78, 11.03, 39.39], [4.17, 4.31, 39.39], [-1.71, 9.37, 38.1], [-0.01, 12.77, 38.1], [0.84, 10.22, 38.1], [-3.45, 10.15, 36.81], [-1.67, 13.7, 36.8], [-4.18, 12.73, 34.31], [-0.93, 11.11, 34.31], [-0.01, 12.78, 33.01], [-1.71, 9.37, 33.02], [-2.56, 11.92, 33.02], [-1.75, 13.55, 31.72], [-3.37, 10.3, 31.72], [-0.78, 11.02, 29.22], [4.17, 4.31, 29.27], [-1.72, 9.39, 27.9], [-0.01, 12.77, 27.95], [0.86, 10.22, 27.93], [-3.46, 10.16, 26.63], [-1.7, 13.69, 26.69], [-0.79, 2.53, 44.53], [-6.03, 9.41, 44.53], [-5.11, 11.08, 43.23], [-6.8, 7.67, 43.23], [0.84, 1.72, 43.24], [1.65, 3.34, 41.93], [0.03, 0.09, 41.94], [-5.89, 9.33, 39.39], [-0.93, 2.61, 39.39], [-6.81, 7.67, 38.1], [-5.11, 11.07, 38.1], [-4.26, 8.52, 38.1], [-0.05, 16.95, 36.81], [1.73, 3.5, 36.8], [-0.78, 2.53, 34.31], [-6.03, 9.41, 34.31], [-5.11, 11.07, 33.01], [-6.81, 7.67, 33.02], [0.84, 1.72, 33.02], [1.65, 3.35, 31.72], [0.03, 0.09, 31.72], [-5.89, 9.32, 29.22], [-0.92, 2.59, 29.21], [-6.8, 7.65, 27.91], [-5.1, 11.07, 27.97], [-4.26, 8.52, 27.92], [8.47, 8.48, 26.63], [1.76, 3.48, 26.66]], "largest_force_eV_per_A": 0.026}, "run_times": ["structure search with the learned potential PET-MAD and D3 (240 atoms): 443 s on 16 vCPUs (Intel Xeon).", "r²SCAN+rVV10 potentials and edges of a bulk crystal in our DFT code, 2 runs (7 to 10 atoms): 5 to 9 s each on 16 vCPUs (AMD EPYC).", "HSE06 band edges of a bulk crystal in our DFT code, 2 runs (7 to 10 atoms): 11 to 12 s each on 16 vCPUs (AMD EPYC).", "r²SCAN+rVV10 relaxation of a slab in our DFT code, 3 runs (100 to 240 atoms): 80 to 450 s each on 16 vCPUs (AMD EPYC, Intel Xeon).", "r²SCAN+rVV10 single point of a slab in our DFT code, 3 runs (100 to 240 atoms): 61 to 229 s each on 16 vCPUs (Intel Xeon)."]}